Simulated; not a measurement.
{"formula": "Mn4FeCo10Si5", "space_group": "R-3m", "property": "Bader charges", "method": {"name": "r²SCAN, with Bader's analysis of the density", "program": "our DFT code", "known_error": "In our tests on over 100 crystals, our DFT code's and VASP's mean charges of an element differed by 0.01 e in the median, and by about 0.3 e at most, in perchlorates, where our DFT code's match a calculation with all the electrons."}, "notes": ["Sites are numbered by element in the order of the structure's list, and are given only where an element's atoms differ by 0.05 e or more.", "A Bader charge is not an oxidation state: in a salt it's usually smaller, and in an alloy it also counts how the atoms share the space.", "Our own script averages the atoms' charges, and gives any maximum of the density on a bond between two like atoms of a non-metal or metalloid to those atoms.", "Electrons between the atoms, as in an electride, count as an atom's unless the density has a maximum there.", "The remaining notes are on the crystal's structure and ground state.", "r²SCAN can give a metal moments that are too large, or that the real one lacks, and can choose the wrong order."], "values": {"mean_charges_e": {"Mn": 0.62, "Fe": 0.47, "Co": -0.36, "Si": 0.13}, "charges_of_unlike_sites_e": {"Co1": -0.37, "Co2": -0.38, "Co3": -0.38, "Co4": -0.29, "Co5": -0.37}, "mean_basin_volumes_Å3": {"Mn": 9.5, "Fe": 9.7, "Co": 11.2, "Si": 11.7}}, "structure": {"cell": {"a": 3.951, "c": 48.388}, "sites": [["Mn", "6c", 0, 0, 0.2], ["Mn", "6c", 0, 0, 0.4], ["Fe", "3a", 0, 0, 0], ["Co", "6c", 0, 0, 0.0493], ["Co", "6c", 0, 0, 0.15], ["Co", "6c", 0, 0, 0.25], ["Co", "6c", 0, 0, 0.3493], ["Co", "6c", 0, 0, 0.45], ["Si", "3b", 0, 0, 0.5], ["Si", "6c", 0, 0, 0.1001], ["Si", "6c", 0, 0, 0.2993]], "relaxed_in": "r²SCAN", "starting_structure": "a guess, made by putting other elements into another crystal's structure, and relaxing or resizing it with learned potentials"}, "ground_state": {"method": "r²SCAN", "program": "our DFT code", "energy_above_hull_meV_per_atom": 0, "magnetic_order": "ferromagnetic"}, "run_times": {"this_property": ["Our DFT code, r²SCAN single point with Bader charges (20 atoms, 1,323 k-points, spin-polarised): 1.8 min on 16 vCPUs (AMD EPYC)."]}}